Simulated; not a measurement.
{"series": "Adsorption of the hydrides of group 15 on fluorinated monoclinic ZrO₂(-111), with 18.0 F per nm²", "what_changes": "the element", "about": "These values are gathered from the members' own records, and the series may have further members that aren't given here. A pair of members is compared in the methods that have both. The methods disagree on it if two put it in opposite orders, each by more than any stated margin, and it's otherwise too close to tell if one is within that margin. Signs are counted likewise. A percentage is null where the mean size is within the margin. Agreement between methods doesn't show that they're right.", "quantities": [{"quantity": "adsorption energy, in eV", "methods_and_checks": ["Plane-wave PAW DFT, with one adsorbate in a periodic slab's cell. A learned potential proposed the poses, r²SCAN+rVV10 relaxed the best, and the other functionals took its lowest structure, which they relaxed again on metals and left as it was elsewhere, so another form may be lower in them. Each value is for the lowest structure found in which the adsorbate stays whole, counted from the clean slab and the free adsorbate, and is negative for binding. A member that reacted in every start, or in effect in its lowest structure, is missing. Reactions weren't searched for and no barrier was calculated, so a member with no remark on a lower product may be only metastable too. Members can also differ in their cell, as each one's coverage shows, and unlike surfaces in their slab's thickness and in how fully they're ended."], "members": [{"member": "NH3", "note": "0.8 per nm²; N bonded to the surface's Zr at 2.39 Å, hydrogen-bonded, with 1 Zr–F bond of the slab opened; counted from a metastable form of the clean slab; its class is unchecked against measurements", "r²SCAN+rVV10": -1.35, "rev-vdW-DF2": -1.2, "RPBE-D3": -1.07, "HSE06-D3": -1.39, "ωB97M-V": -1.37}, {"member": "PH3", "note": "0.8 per nm²; P bonded to the surface's Zr at 2.97 Å, with 1 Zr–F bond of the slab opened; counted from a metastable form of the clean slab; its class is unchecked against measurements", "r²SCAN+rVV10": -0.65, "rev-vdW-DF2": -0.55, "RPBE-D3": -0.44, "HSE06-D3": -0.81, "ωB97M-V": -0.65}, {"member": "AsH3", "note": "0.8 per nm²; As bonded to the surface's Zr at 3.10 Å, with 1 Zr–F bond of the slab opened; counted from a metastable form of the clean slab; its class is unchecked against measurements", "r²SCAN+rVV10": -0.51, "rev-vdW-DF2": -0.39, "RPBE-D3": -0.34, "HSE06-D3": -0.7, "ωB97M-V": -0.54}], "agreement": {"margin": 0.05, "all methods": {"on_each_member's_sign": {"agree": 3, "disagree": 0}, "on_each_pair's_order": {"agree": 3, "disagree": 0}}, "rev-vdW-DF2 against r²SCAN+rVV10": {"on_each_member's_sign": {"agree": 3, "disagree": 0}, "on_each_pair's_order": {"agree": 3, "disagree": 0}, "mean_difference": 0.123, "mean_absolute_difference_as_percent_of_the_mean_size": 14.7, "mean_absolute_difference_in_changes_between_members_as_percent_of_their_mean_size": 6.0}, "RPBE-D3 against r²SCAN+rVV10": {"on_each_member's_sign": {"agree": 3, "disagree": 0}, "on_each_pair's_order": {"agree": 3, "disagree": 0}, "mean_difference": 0.22, "mean_absolute_difference_as_percent_of_the_mean_size": 26.3, "mean_absolute_difference_in_changes_between_members_as_percent_of_their_mean_size": 13.1}, "HSE06-D3 against r²SCAN+rVV10": {"on_each_member's_sign": {"agree": 3, "disagree": 0}, "on_each_pair's_order": {"agree": 3, "disagree": 0}, "mean_difference": -0.13, "mean_absolute_difference_as_percent_of_the_mean_size": 15.5, "mean_absolute_difference_in_changes_between_members_as_percent_of_their_mean_size": 17.9}, "ωB97M-V against r²SCAN+rVV10": {"on_each_member's_sign": {"agree": 3, "disagree": 0}, "on_each_pair's_order": {"agree": 3, "disagree": 0}, "mean_difference": -0.0167, "mean_absolute_difference_as_percent_of_the_mean_size": 2.0, "mean_absolute_difference_in_changes_between_members_as_percent_of_their_mean_size": 3.6}}}]}